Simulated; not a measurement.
{"series": "Thermal ALD on Ir(100) from Ir(cod)Cp", "what_changes": "the co-reactant", "about": "These values are gathered from the members' own records, and the series may have further members that aren't given here. A pair of members is compared in the methods that have both. The methods disagree on it if two put it in opposite orders, each by more than any stated margin, and it's otherwise too close to tell if one is within that margin. Signs are counted likewise. A percentage is null where the mean size is within the margin. Agreement between methods doesn't show that they're right.", "quantities": [{"quantity": "the lowest temperature at which the film grows, limited or not, in K", "methods_and_checks": ["Our own mean-field simulations of thermal ALD on one face of the film, every 25 °C from 50 to 650 °C, with rate constants from plane-wave DFT: rev-vdW-DF2's structures and vibrations, and each functional's single points. Doses are 10 Pa of the precursor for 2 s and 100 Pa of each co-reactant for 10 s. optB88-vdW is close kin to rev-vdW-DF2, and RPBE has no dispersion, which can give a molecule a false barrier to landing. The model has only the film's own surface and buries free carbon only where a quantity says so, so it can miss the decomposition that ends a real window. It assumes that by-products never return, so that an uphill cycle can run, that a dose of Si or B limits itself, and that just one layer of a compound film can react in a cycle, and mixes freely. It also assumes that H and a co-reactant's own species don't crowd the precursor's, though in DFT's layers they do. Many windows rest on that, so a note gives rev-vdW-DF2's value with shared crowding where it differs. Each cycle has its own list of steps, whose choice can change a carbon-bearing precursor's growth hundreds of times, and decide whether there is any. A full layer can jam, since a step's products need their whole size in it, which can give a false lack of growth. Growth can be very sensitive to those sizes: making one residue 7% smaller cut one cycle's a hundredfold, and giving fragments that differ only in H their own sizes, in place of one, moved some onsets by over 200 K, in several functionals alike. Growth counts as the film's where it's near its composition, the precursor doesn't go on depositing with its residues, and no one foreign solid stays favoured, with over one atom a nm² of its foreign elements on the face, through all the doses (in unlimited growth, the precursor's) of the last cycle, or of most of the last ones where they swing. One usually is after some dose, so a real film may be impure. Growth doesn't count as self-limited where a longer dose of the precursor, or of a co-reactant with Al or Zn, was found to raise the deposit steeply, to several layers. All four functionals put every checked deposition from a halide, a carbonyl or RuO4 too far uphill, by about half of its enthalpy's mean size, so a lack of growth, or etching, may be false even where they agree. This model missed our pass mark against published processes (70% of each outcome right, and temperatures within 50 K, better than guessing their median and 75% in order). So did an earlier version, whose cases guided its changes. It ran at its own doses, on flat faces, and is fitted to no case, but wasn't built blind to any. Growth counted, self-limited or not, at any temperature that the paper tried, unless one foreign solid stayed favoured. The figures are rev-vdW-DF2's. Its new cases are too few for a pass. Of 6 processes that grew the metal, it grew it in 3, but all of those are just old cases with one more dose. In 6 that grew an oxide or a nitride, it grew no metal, but nothing else either. For 7 precursors, its temperatures of decomposition were a mean 219 K from the published ones (42% of the absolute temperature; +162 K with its sign), or 120 K (23%; +40 K) if their carbon can become graphite, against 85 K for guessing their median. Many of the published ones are only upper bounds, and one is disputed. On the old cases, which are no test of the changes, it grew the metal in 19 of the 24 that did (RPBE in 4, and rev-vdW-DF2 in 2 if every adsorbate crowds every other), and wrongly in 3 of the 11 that didn't. It was off by 78 K (16%; +58 K) in 18 lowest reported temperatures of growth, against 47 K for guessing, and by 267 K (50%; +255 K) in 8 of decomposition, or 126 K (24%; +37 K) with graphite, against 86 K. Temperatures outside 50 to 650 °C count as those ends, and without graphite 9 of the 15 precursors didn't decompose below 650 °C. Most of the processes that grew the metal burn the ligands of Ru, Rh or Ir, and none confirms the model's growth from a chloride, or of a silicide or an aluminide. The model also missed our pass mark on published processes for Co, Cu, Ni, Pt, W and four nitrides, with no silicide or aluminide among them. They were listed beforehand, but the model was then changed after runs on closely related cycles, and a few weren't calculated. In rev-vdW-DF2 it grew the metal in 13 of 15 that did (7 if every adsorbate crowds every other, and 4 in RPBE), though two of those were only a Cu precursor's own decomposition. The count stayed at 13 until more of nitrogen's steps were added, which made it 14, but that came after these results had been seen, so the gain is no test. It grew the metal in just 2 of 12 more that had been set aside as poorer tests. It grew a conducting nitride in 2 of 10 that did, and only from 450 °C. Of 28 that gave an oxide, another nitride or nothing, it wrongly grew the conductor in 11 (4 with that crowding), and nothing in 14. With O₂ or O₃ as the only co-reactant, all 12 processes of Co, Cu, Ni and W really gave oxides, but it gave the metal in 7. It was off by a mean 122 K (23% of the absolute temperature; +89 K with its sign) in 11 lowest reported temperatures of growth, most of all on the nitrides, against 79 K for guessing their median. In 11 temperatures of decomposition, many only bounds and none on Cu or Ni, it was off by 264 K (51%; +264 K), or 135 K (26%; +84 K) with graphite, against 66 K. Those figures count as 650 °C the 2 that didn't grow below that, and the 7 that didn't decompose (1 with graphite)."], "members": [{"member": "CH3OH", "note": "None up to 923 K in rev-vdW-DF2, r²SCAN+rVV10, optB88-vdW and RPBE. The cycles already deposit from 923 K in optB88-vdW (solid C), and only the favouring of that solid keeps this from counting. How much of it would form wasn't calculated. The precursor's carbon has no sink in the model's main runs, so any that stays shuts the face, and limits the growth by assumption. A lack of deposition by the precursor alone, or a window's upper end, is therefore no sign that it's stable. In the other limit, if its carbon can also become graphite with no barrier, which may be too easy, the precursor alone first goes on depositing at 300 °C in rev-vdW-DF2. Only bare C atoms and chains become graphite, so any other fragments can jam the face, and delay that by over 100 K."}, {"member": "H2", "note": "None up to 923 K in RPBE. With shared crowding, 648 K. At 350 °C rev-vdW-DF2 favours solid C after Ir(cod)Cp, by 1.03 eV an atom. The model keeps such atoms on top, for another dose to remove, so a real film may be less pure, or that solid. The precursor's carbon has no sink in the model's main runs, so any that stays shuts the face, and limits the growth by assumption. A lack of deposition by the precursor alone, or a window's upper end, is therefore no sign that it's stable. In the other limit, if its carbon can also become graphite with no barrier, which may be too easy, the precursor alone first goes on depositing at 300 °C in rev-vdW-DF2. Only bare C atoms and chains become graphite, so any other fragments can jam the face, and delay that by over 100 K.", "rev-vdW-DF2": 573.0, "r²SCAN+rVV10": 548.0, "optB88-vdW": 548.0}, {"member": "H2O", "note": "With shared crowding, none. At 325 °C rev-vdW-DF2 favours solid C after Ir(cod)Cp, by 1.34 eV an atom. The model keeps such atoms on top, for another dose to remove, so a real film may be less pure, or that solid. The precursor's carbon has no sink in the model's main runs, so any that stays shuts the face, and limits the growth by assumption. A lack of deposition by the precursor alone, or a window's upper end, is therefore no sign that it's stable. In the other limit, if its carbon can also become graphite with no barrier, which may be too easy, the precursor alone first goes on depositing at 300 °C in rev-vdW-DF2. Only bare C atoms and chains become graphite, so any other fragments can jam the face, and delay that by over 100 K. At 250 °C in rev-vdW-DF2; 275 °C in r²SCAN+rVV10 the cycles don't settle, but swing, and their mean is given. Such swings need the model's uniform layer, and may not be real.", "rev-vdW-DF2": 523.0, "r²SCAN+rVV10": 548.0, "optB88-vdW": 523.0, "RPBE": 898.0}, {"member": "HCOOH", "note": "With shared crowding, none. The cycles already deposit from 623 K in rev-vdW-DF2 (solid C), 648 K in r²SCAN+rVV10 (solid C) and 598 K in optB88-vdW (solid C), and only the favouring of that solid keeps this from counting. How much of it would form wasn't calculated. The precursor's carbon has no sink in the model's main runs, so any that stays shuts the face, and limits the growth by assumption. A lack of deposition by the precursor alone, or a window's upper end, is therefore no sign that it's stable. In the other limit, if its carbon can also become graphite with no barrier, which may be too easy, the precursor alone first goes on depositing at 300 °C in rev-vdW-DF2. Only bare C atoms and chains become graphite, so any other fragments can jam the face, and delay that by over 100 K. At 375 °C in r²SCAN+rVV10; 325 °C in optB88-vdW the cycles don't settle, but swing, and their mean is given. Such swings need the model's uniform layer, and may not be real.", "rev-vdW-DF2": 798.0, "r²SCAN+rVV10": 898.0, "optB88-vdW": 798.0, "RPBE": 898.0}, {"member": "N2H4", "note": "None up to 923 K in RPBE. With shared crowding, 698 K. The cycles already deposit from 598 K in optB88-vdW (solid C), and only the favouring of that solid keeps this from counting. How much of it would form wasn't calculated. At 375 °C rev-vdW-DF2 favours solid C after Ir(cod)Cp, by 0.95 eV an atom. The model keeps such atoms on top, for another dose to remove, so a real film may be less pure, or that solid. The precursor's carbon has no sink in the model's main runs, so any that stays shuts the face, and limits the growth by assumption. A lack of deposition by the precursor alone, or a window's upper end, is therefore no sign that it's stable. In the other limit, if its carbon can also become graphite with no barrier, which may be too easy, the precursor alone first goes on depositing at 300 °C in rev-vdW-DF2. Only bare C atoms and chains become graphite, so any other fragments can jam the face, and delay that by over 100 K. At 300 °C in rev-vdW-DF2; 325 °C in optB88-vdW the cycles don't settle, but swing, and their mean is given. Such swings need the model's uniform layer, and may not be real.", "rev-vdW-DF2": 598.0, "r²SCAN+rVV10": 648.0, "optB88-vdW": 623.0}, {"member": "NH3", "note": "None up to 923 K in RPBE. With shared crowding, none. At 375 °C, in most or all of the last cycles, rev-vdW-DF2 favours solid C after Ir(cod)Cp, by 0.92 eV an atom. The model keeps such atoms on top, for another dose to remove, so a real film may be less pure, or that solid. The precursor's carbon has no sink in the model's main runs, so any that stays shuts the face, and limits the growth by assumption. A lack of deposition by the precursor alone, or a window's upper end, is therefore no sign that it's stable. In the other limit, if its carbon can also become graphite with no barrier, which may be too easy, the precursor alone first goes on depositing at 300 °C in rev-vdW-DF2. Only bare C atoms and chains become graphite, so any other fragments can jam the face, and delay that by over 100 K. At 325 to 375 °C in rev-vdW-DF2; 350 °C in optB88-vdW the cycles don't settle, but swing, and their mean is given. Such swings need the model's uniform layer, and may not be real.", "rev-vdW-DF2": 623.0, "r²SCAN+rVV10": 673.0, "optB88-vdW": 623.0}, {"member": "O2", "note": "None up to 923 K in RPBE. With shared crowding, none. At 300 °C rev-vdW-DF2 favours solid C after Ir(cod)Cp, by 0.90 eV an atom; and IrO2 after O2, by 0.42 eV an atom. The model keeps such atoms on top, for another dose to remove, so a real film may be less pure, or that solid. The precursor's carbon has no sink in the model's main runs, so any that stays shuts the face, and limits the growth by assumption. A lack of deposition by the precursor alone, or a window's upper end, is therefore no sign that it's stable. In the other limit, if its carbon can also become graphite with no barrier, which may be too easy, the precursor alone first goes on depositing at 300 °C in rev-vdW-DF2. Only bare C atoms and chains become graphite, so any other fragments can jam the face, and delay that by over 100 K. IrO2 or IrO3 leaves as fast as its vapour pressure in the model allows at 325 to 650 °C in rev-vdW-DF2; 500 to 650 °C in r²SCAN+rVV10; 350 to 650 °C in optB88-vdW. That rate is an upper bound, and the pressure can be several powers of ten off, so any etching, onset or end of growth there is unsure. At 250 °C in r²SCAN+rVV10 the cycles don't settle, but swing, and their mean is given. Such swings need the model's uniform layer, and may not be real. Up to 400 °C the film is etched as IrO3 in only some functionals (400 °C in rev-vdW-DF2; 400 °C in optB88-vdW; 50 to 400 °C in RPBE), so that may be their error. At 50 °C that gas's vapour pressure is about 1e-21 Pa in rev-vdW-DF2, 1e-30 Pa in r²SCAN+rVV10, 1e-22 Pa in optB88-vdW and 1e2 Pa in RPBE.", "rev-vdW-DF2": 498.0, "r²SCAN+rVV10": 523.0, "optB88-vdW": 523.0}, {"member": "O2 and then H2", "note": "None up to 923 K in RPBE. With shared crowding, 523 K. At 300 °C rev-vdW-DF2 favours solid C after Ir(cod)Cp, by 1.38 eV an atom; and IrO2 after O2, by 0.42 eV an atom. The model keeps such atoms on top, for another dose to remove, so a real film may be less pure, or that solid. The precursor's carbon has no sink in the model's main runs, so any that stays shuts the face, and limits the growth by assumption. A lack of deposition by the precursor alone, or a window's upper end, is therefore no sign that it's stable. In the other limit, if its carbon can also become graphite with no barrier, which may be too easy, the precursor alone first goes on depositing at 300 °C in rev-vdW-DF2. Only bare C atoms and chains become graphite, so any other fragments can jam the face, and delay that by over 100 K. IrO2 or IrO3 leaves as fast as its vapour pressure in the model allows at 325 to 650 °C in rev-vdW-DF2; 500 to 650 °C in r²SCAN+rVV10; 350 to 650 °C in optB88-vdW. That rate is an upper bound, and the pressure can be several powers of ten off, so any etching, onset or end of growth there is unsure. Up to 400 °C the film is etched as IrO3 in only some functionals (375 to 400 °C in rev-vdW-DF2; 400 °C in optB88-vdW; 50 to 400 °C in RPBE), so that may be their error. At 50 °C that gas's vapour pressure is about 1e-21 Pa in rev-vdW-DF2, 1e-30 Pa in r²SCAN+rVV10, 1e-22 Pa in optB88-vdW and 1e2 Pa in RPBE.", "rev-vdW-DF2": 498.0, "r²SCAN+rVV10": 523.0, "optB88-vdW": 498.0}, {"member": "O3", "note": "None up to 923 K in RPBE. With shared crowding, none. At 300 °C rev-vdW-DF2 favours solid C after Ir(cod)Cp, by 0.90 eV an atom; and IrO2 after O3, by 0.43 eV an atom. The model keeps such atoms on top, for another dose to remove, so a real film may be less pure, or that solid. The precursor's carbon has no sink in the model's main runs, so any that stays shuts the face, and limits the growth by assumption. A lack of deposition by the precursor alone, or a window's upper end, is therefore no sign that it's stable. In the other limit, if its carbon can also become graphite with no barrier, which may be too easy, the precursor alone first goes on depositing at 300 °C in rev-vdW-DF2. Only bare C atoms and chains become graphite, so any other fragments can jam the face, and delay that by over 100 K. IrO2 or IrO3 leaves as fast as its vapour pressure in the model allows at 325 to 650 °C in rev-vdW-DF2; 500 to 650 °C in r²SCAN+rVV10; 350 to 650 °C in optB88-vdW. That rate is an upper bound, and the pressure can be several powers of ten off, so any etching, onset or end of growth there is unsure. At 250 °C in r²SCAN+rVV10 the cycles don't settle, but swing, and their mean is given. Such swings need the model's uniform layer, and may not be real. Up to 400 °C the film is etched as IrO3 in only some functionals (400 °C in rev-vdW-DF2; 400 °C in optB88-vdW; 50 to 400 °C in RPBE), so that may be their error. At 50 °C that gas's vapour pressure is about 1e-21 Pa in rev-vdW-DF2, 1e-30 Pa in r²SCAN+rVV10, 1e-22 Pa in optB88-vdW and 1e2 Pa in RPBE.", "rev-vdW-DF2": 498.0, "r²SCAN+rVV10": 523.0, "optB88-vdW": 523.0}, {"member": "O3 and then H2", "note": "None up to 923 K in RPBE. With shared crowding, 523 K. At 300 °C rev-vdW-DF2 favours solid C after Ir(cod)Cp, by 1.38 eV an atom; and IrO2 after O3, by 0.43 eV an atom. The model keeps such atoms on top, for another dose to remove, so a real film may be less pure, or that solid. The precursor's carbon has no sink in the model's main runs, so any that stays shuts the face, and limits the growth by assumption. A lack of deposition by the precursor alone, or a window's upper end, is therefore no sign that it's stable. In the other limit, if its carbon can also become graphite with no barrier, which may be too easy, the precursor alone first goes on depositing at 300 °C in rev-vdW-DF2. Only bare C atoms and chains become graphite, so any other fragments can jam the face, and delay that by over 100 K. IrO2 or IrO3 leaves as fast as its vapour pressure in the model allows at 325 to 650 °C in rev-vdW-DF2; 500 to 650 °C in r²SCAN+rVV10; 350 to 650 °C in optB88-vdW. That rate is an upper bound, and the pressure can be several powers of ten off, so any etching, onset or end of growth there is unsure. Up to 400 °C the film is etched as IrO3 in only some functionals (375 to 400 °C in rev-vdW-DF2; 400 °C in optB88-vdW; 50 to 400 °C in RPBE), so that may be their error. At 50 °C that gas's vapour pressure is about 1e-21 Pa in rev-vdW-DF2, 1e-30 Pa in r²SCAN+rVV10, 1e-22 Pa in optB88-vdW and 1e2 Pa in RPBE.", "rev-vdW-DF2": 498.0, "r²SCAN+rVV10": 523.0, "optB88-vdW": 498.0}], "agreement": {"margin": 25.0, "all methods but RPBE": {"on_each_member's_sign": {"agree": 9, "disagree": 0}, "on_each_pair's_order": {"agree": 19, "disagree": 0, "too_close_to_tell": 17}}, "all methods": {"on_each_member's_sign": {"agree": 9, "disagree": 0}, "on_each_pair's_order": {"agree": 18, "disagree": 0, "too_close_to_tell": 18}}, "r²SCAN+rVV10 against rev-vdW-DF2": {"on_each_member's_sign": {"agree": 9, "disagree": 0}, "on_each_pair's_order": {"agree": 19, "disagree": 0, "too_close_to_tell": 17}, "mean_difference": 33.3, "mean_absolute_difference_as_percent_of_the_mean_size": 6.9, "mean_absolute_difference_in_changes_between_members_as_percent_of_their_mean_size": 33.8}, "optB88-vdW against rev-vdW-DF2": {"on_each_member's_sign": {"agree": 9, "disagree": 0}, "on_each_pair's_order": {"agree": 21, "disagree": 0, "too_close_to_tell": 15}, "mean_difference": 5.56, "mean_absolute_difference_as_percent_of_the_mean_size": 2.0, "mean_absolute_difference_in_changes_between_members_as_percent_of_their_mean_size": 17.6}, "RPBE against rev-vdW-DF2": {"on_each_member's_sign": {"agree": 2, "disagree": 0}, "on_each_pair's_order": {"agree": 0, "disagree": 0, "too_close_to_tell": 1}, "mean_difference": 238.0, "mean_absolute_difference_as_percent_of_the_mean_size": 36.0, "mean_absolute_difference_in_changes_between_members_as_percent_of_their_mean_size": 100.0}}}, {"quantity": "the width of the film's window of self-limited growth up to 400 °C, in K (25 for each temperature in it)", "methods_and_checks": ["Our own mean-field simulations of thermal ALD on one face of the film, every 25 °C from 50 to 650 °C, with rate constants from plane-wave DFT: rev-vdW-DF2's structures and vibrations, and each functional's single points. Doses are 10 Pa of the precursor for 2 s and 100 Pa of each co-reactant for 10 s. optB88-vdW is close kin to rev-vdW-DF2, and RPBE has no dispersion, which can give a molecule a false barrier to landing. The model has only the film's own surface and buries free carbon only where a quantity says so, so it can miss the decomposition that ends a real window. It assumes that by-products never return, so that an uphill cycle can run, that a dose of Si or B limits itself, and that just one layer of a compound film can react in a cycle, and mixes freely. It also assumes that H and a co-reactant's own species don't crowd the precursor's, though in DFT's layers they do. Many windows rest on that, so a note gives rev-vdW-DF2's value with shared crowding where it differs. Each cycle has its own list of steps, whose choice can change a carbon-bearing precursor's growth hundreds of times, and decide whether there is any. A full layer can jam, since a step's products need their whole size in it, which can give a false lack of growth. Growth can be very sensitive to those sizes: making one residue 7% smaller cut one cycle's a hundredfold, and giving fragments that differ only in H their own sizes, in place of one, moved some onsets by over 200 K, in several functionals alike. Growth counts as the film's where it's near its composition, the precursor doesn't go on depositing with its residues, and no one foreign solid stays favoured, with over one atom a nm² of its foreign elements on the face, through all the doses (in unlimited growth, the precursor's) of the last cycle, or of most of the last ones where they swing. One usually is after some dose, so a real film may be impure. Growth doesn't count as self-limited where a longer dose of the precursor, or of a co-reactant with Al or Zn, was found to raise the deposit steeply, to several layers. All four functionals put every checked deposition from a halide, a carbonyl or RuO4 too far uphill, by about half of its enthalpy's mean size, so a lack of growth, or etching, may be false even where they agree. This model missed our pass mark against published processes (70% of each outcome right, and temperatures within 50 K, better than guessing their median and 75% in order). So did an earlier version, whose cases guided its changes. It ran at its own doses, on flat faces, and is fitted to no case, but wasn't built blind to any. Growth counted, self-limited or not, at any temperature that the paper tried, unless one foreign solid stayed favoured. The figures are rev-vdW-DF2's. Its new cases are too few for a pass. Of 6 processes that grew the metal, it grew it in 3, but all of those are just old cases with one more dose. In 6 that grew an oxide or a nitride, it grew no metal, but nothing else either. For 7 precursors, its temperatures of decomposition were a mean 219 K from the published ones (42% of the absolute temperature; +162 K with its sign), or 120 K (23%; +40 K) if their carbon can become graphite, against 85 K for guessing their median. Many of the published ones are only upper bounds, and one is disputed. On the old cases, which are no test of the changes, it grew the metal in 19 of the 24 that did (RPBE in 4, and rev-vdW-DF2 in 2 if every adsorbate crowds every other), and wrongly in 3 of the 11 that didn't. It was off by 78 K (16%; +58 K) in 18 lowest reported temperatures of growth, against 47 K for guessing, and by 267 K (50%; +255 K) in 8 of decomposition, or 126 K (24%; +37 K) with graphite, against 86 K. Temperatures outside 50 to 650 °C count as those ends, and without graphite 9 of the 15 precursors didn't decompose below 650 °C. Most of the processes that grew the metal burn the ligands of Ru, Rh or Ir, and none confirms the model's growth from a chloride, or of a silicide or an aluminide. The model also missed our pass mark on published processes for Co, Cu, Ni, Pt, W and four nitrides, with no silicide or aluminide among them. They were listed beforehand, but the model was then changed after runs on closely related cycles, and a few weren't calculated. In rev-vdW-DF2 it grew the metal in 13 of 15 that did (7 if every adsorbate crowds every other, and 4 in RPBE), though two of those were only a Cu precursor's own decomposition. The count stayed at 13 until more of nitrogen's steps were added, which made it 14, but that came after these results had been seen, so the gain is no test. It grew the metal in just 2 of 12 more that had been set aside as poorer tests. It grew a conducting nitride in 2 of 10 that did, and only from 450 °C. Of 28 that gave an oxide, another nitride or nothing, it wrongly grew the conductor in 11 (4 with that crowding), and nothing in 14. With O₂ or O₃ as the only co-reactant, all 12 processes of Co, Cu, Ni and W really gave oxides, but it gave the metal in 7. It was off by a mean 122 K (23% of the absolute temperature; +89 K with its sign) in 11 lowest reported temperatures of growth, most of all on the nitrides, against 79 K for guessing their median. In 11 temperatures of decomposition, many only bounds and none on Cu or Ni, it was off by 264 K (51%; +264 K), or 135 K (26%; +84 K) with graphite, against 66 K. Those figures count as 650 °C the 2 that didn't grow below that, and the 7 that didn't decompose (1 with graphite)."], "members": [{"member": "CH3OH", "note": "The precursor's carbon has no sink in the model's main runs, so any that stays shuts the face, and limits the growth by assumption. A lack of deposition by the precursor alone, or a window's upper end, is therefore no sign that it's stable. In the other limit, if its carbon can also become graphite with no barrier, which may be too easy, the precursor alone first goes on depositing at 300 °C in rev-vdW-DF2. Only bare C atoms and chains become graphite, so any other fragments can jam the face, and delay that by over 100 K.", "rev-vdW-DF2": 0.0, "r²SCAN+rVV10": 0.0, "optB88-vdW": 0.0, "RPBE": 0.0}, {"member": "H2", "note": "With shared crowding, 50 K. The precursor's own deposition leaves 0 K of rev-vdW-DF2's window if its carbon can also become graphite with no barrier. At 350 °C rev-vdW-DF2 favours solid C after Ir(cod)Cp, by 1.03 eV an atom. The model keeps such atoms on top, for another dose to remove, so a real film may be less pure, or that solid. The precursor's carbon has no sink in the model's main runs, so any that stays shuts the face, and limits the growth by assumption. A lack of deposition by the precursor alone, or a window's upper end, is therefore no sign that it's stable. In the other limit, if its carbon can also become graphite with no barrier, which may be too easy, the precursor alone first goes on depositing at 300 °C in rev-vdW-DF2. Only bare C atoms and chains become graphite, so any other fragments can jam the face, and delay that by over 100 K.", "rev-vdW-DF2": 125.0, "r²SCAN+rVV10": 150.0, "optB88-vdW": 150.0, "RPBE": 0.0}, {"member": "H2O", "note": "With shared crowding, 0 K. The precursor's own deposition leaves 50 K of rev-vdW-DF2's window if its carbon can also become graphite with no barrier. At 325 °C rev-vdW-DF2 favours solid C after Ir(cod)Cp, by 1.34 eV an atom. The model keeps such atoms on top, for another dose to remove, so a real film may be less pure, or that solid. The precursor's carbon has no sink in the model's main runs, so any that stays shuts the face, and limits the growth by assumption. A lack of deposition by the precursor alone, or a window's upper end, is therefore no sign that it's stable. In the other limit, if its carbon can also become graphite with no barrier, which may be too easy, the precursor alone first goes on depositing at 300 °C in rev-vdW-DF2. Only bare C atoms and chains become graphite, so any other fragments can jam the face, and delay that by over 100 K. At 250 °C in rev-vdW-DF2; 275 °C in r²SCAN+rVV10 the cycles don't settle, but swing, and their mean is given. Such swings need the model's uniform layer, and may not be real.", "rev-vdW-DF2": 175.0, "r²SCAN+rVV10": 150.0, "optB88-vdW": 175.0, "RPBE": 0.0}, {"member": "HCOOH", "note": "The precursor's carbon has no sink in the model's main runs, so any that stays shuts the face, and limits the growth by assumption. A lack of deposition by the precursor alone, or a window's upper end, is therefore no sign that it's stable. In the other limit, if its carbon can also become graphite with no barrier, which may be too easy, the precursor alone first goes on depositing at 300 °C in rev-vdW-DF2. Only bare C atoms and chains become graphite, so any other fragments can jam the face, and delay that by over 100 K. At 375 °C in r²SCAN+rVV10; 325 °C in optB88-vdW the cycles don't settle, but swing, and their mean is given. Such swings need the model's uniform layer, and may not be real.", "rev-vdW-DF2": 0.0, "r²SCAN+rVV10": 0.0, "optB88-vdW": 0.0, "RPBE": 0.0}, {"member": "N2H4", "note": "With shared crowding, 0 K. The precursor's own deposition leaves 0 K of rev-vdW-DF2's window if its carbon can also become graphite with no barrier. At 375 °C rev-vdW-DF2 favours solid C after Ir(cod)Cp, by 0.95 eV an atom. The model keeps such atoms on top, for another dose to remove, so a real film may be less pure, or that solid. The precursor's carbon has no sink in the model's main runs, so any that stays shuts the face, and limits the growth by assumption. A lack of deposition by the precursor alone, or a window's upper end, is therefore no sign that it's stable. In the other limit, if its carbon can also become graphite with no barrier, which may be too easy, the precursor alone first goes on depositing at 300 °C in rev-vdW-DF2. Only bare C atoms and chains become graphite, so any other fragments can jam the face, and delay that by over 100 K. At 300 °C in rev-vdW-DF2; 325 °C in optB88-vdW the cycles don't settle, but swing, and their mean is given. Such swings need the model's uniform layer, and may not be real.", "rev-vdW-DF2": 100.0, "r²SCAN+rVV10": 50.0, "optB88-vdW": 75.0, "RPBE": 0.0}, {"member": "NH3", "note": "With shared crowding, 0 K. The precursor's own deposition leaves 0 K of rev-vdW-DF2's window if its carbon can also become graphite with no barrier. At 375 °C, in most or all of the last cycles, rev-vdW-DF2 favours solid C after Ir(cod)Cp, by 0.92 eV an atom. The model keeps such atoms on top, for another dose to remove, so a real film may be less pure, or that solid. The precursor's carbon has no sink in the model's main runs, so any that stays shuts the face, and limits the growth by assumption. A lack of deposition by the precursor alone, or a window's upper end, is therefore no sign that it's stable. In the other limit, if its carbon can also become graphite with no barrier, which may be too easy, the precursor alone first goes on depositing at 300 °C in rev-vdW-DF2. Only bare C atoms and chains become graphite, so any other fragments can jam the face, and delay that by over 100 K. At 325 to 375 °C in rev-vdW-DF2; 350 °C in optB88-vdW the cycles don't settle, but swing, and their mean is given. Such swings need the model's uniform layer, and may not be real.", "rev-vdW-DF2": 75.0, "r²SCAN+rVV10": 25.0, "optB88-vdW": 75.0, "RPBE": 0.0}, {"member": "O2", "note": "With shared crowding, 0 K. The precursor's own deposition leaves 75 K of rev-vdW-DF2's window if its carbon can also become graphite with no barrier. At 300 °C rev-vdW-DF2 favours solid C after Ir(cod)Cp, by 0.90 eV an atom; and IrO2 after O2, by 0.42 eV an atom. The model keeps such atoms on top, for another dose to remove, so a real film may be less pure, or that solid. The precursor's carbon has no sink in the model's main runs, so any that stays shuts the face, and limits the growth by assumption. A lack of deposition by the precursor alone, or a window's upper end, is therefore no sign that it's stable. In the other limit, if its carbon can also become graphite with no barrier, which may be too easy, the precursor alone first goes on depositing at 300 °C in rev-vdW-DF2. Only bare C atoms and chains become graphite, so any other fragments can jam the face, and delay that by over 100 K. IrO2 or IrO3 leaves as fast as its vapour pressure in the model allows at 325 to 650 °C in rev-vdW-DF2; 500 to 650 °C in r²SCAN+rVV10; 350 to 650 °C in optB88-vdW. That rate is an upper bound, and the pressure can be several powers of ten off, so any etching, onset or end of growth there is unsure. At 250 °C in r²SCAN+rVV10 the cycles don't settle, but swing, and their mean is given. Such swings need the model's uniform layer, and may not be real. Up to 400 °C the film is etched as IrO3 in only some functionals (400 °C in rev-vdW-DF2; 400 °C in optB88-vdW; 50 to 400 °C in RPBE), so that may be their error. At 50 °C that gas's vapour pressure is about 1e-21 Pa in rev-vdW-DF2, 1e-30 Pa in r²SCAN+rVV10, 1e-22 Pa in optB88-vdW and 1e2 Pa in RPBE.", "rev-vdW-DF2": 150.0, "r²SCAN+rVV10": 175.0, "optB88-vdW": 150.0, "RPBE": 0.0}, {"member": "O2 and then H2", "note": "With shared crowding, 75 K. The precursor's own deposition leaves 75 K of rev-vdW-DF2's window if its carbon can also become graphite with no barrier. At 300 °C rev-vdW-DF2 favours solid C after Ir(cod)Cp, by 1.38 eV an atom; and IrO2 after O2, by 0.42 eV an atom. The model keeps such atoms on top, for another dose to remove, so a real film may be less pure, or that solid. The precursor's carbon has no sink in the model's main runs, so any that stays shuts the face, and limits the growth by assumption. A lack of deposition by the precursor alone, or a window's upper end, is therefore no sign that it's stable. In the other limit, if its carbon can also become graphite with no barrier, which may be too easy, the precursor alone first goes on depositing at 300 °C in rev-vdW-DF2. Only bare C atoms and chains become graphite, so any other fragments can jam the face, and delay that by over 100 K. IrO2 or IrO3 leaves as fast as its vapour pressure in the model allows at 325 to 650 °C in rev-vdW-DF2; 500 to 650 °C in r²SCAN+rVV10; 350 to 650 °C in optB88-vdW. That rate is an upper bound, and the pressure can be several powers of ten off, so any etching, onset or end of growth there is unsure. Up to 400 °C the film is etched as IrO3 in only some functionals (375 to 400 °C in rev-vdW-DF2; 400 °C in optB88-vdW; 50 to 400 °C in RPBE), so that may be their error. At 50 °C that gas's vapour pressure is about 1e-21 Pa in rev-vdW-DF2, 1e-30 Pa in r²SCAN+rVV10, 1e-22 Pa in optB88-vdW and 1e2 Pa in RPBE.", "rev-vdW-DF2": 150.0, "r²SCAN+rVV10": 175.0, "optB88-vdW": 175.0, "RPBE": 0.0}, {"member": "O3", "note": "With shared crowding, 0 K. The precursor's own deposition leaves 75 K of rev-vdW-DF2's window if its carbon can also become graphite with no barrier. At 300 °C rev-vdW-DF2 favours solid C after Ir(cod)Cp, by 0.90 eV an atom; and IrO2 after O3, by 0.43 eV an atom. The model keeps such atoms on top, for another dose to remove, so a real film may be less pure, or that solid. The precursor's carbon has no sink in the model's main runs, so any that stays shuts the face, and limits the growth by assumption. A lack of deposition by the precursor alone, or a window's upper end, is therefore no sign that it's stable. In the other limit, if its carbon can also become graphite with no barrier, which may be too easy, the precursor alone first goes on depositing at 300 °C in rev-vdW-DF2. Only bare C atoms and chains become graphite, so any other fragments can jam the face, and delay that by over 100 K. IrO2 or IrO3 leaves as fast as its vapour pressure in the model allows at 325 to 650 °C in rev-vdW-DF2; 500 to 650 °C in r²SCAN+rVV10; 350 to 650 °C in optB88-vdW. That rate is an upper bound, and the pressure can be several powers of ten off, so any etching, onset or end of growth there is unsure. At 250 °C in r²SCAN+rVV10 the cycles don't settle, but swing, and their mean is given. Such swings need the model's uniform layer, and may not be real. Up to 400 °C the film is etched as IrO3 in only some functionals (400 °C in rev-vdW-DF2; 400 °C in optB88-vdW; 50 to 400 °C in RPBE), so that may be their error. At 50 °C that gas's vapour pressure is about 1e-21 Pa in rev-vdW-DF2, 1e-30 Pa in r²SCAN+rVV10, 1e-22 Pa in optB88-vdW and 1e2 Pa in RPBE.", "rev-vdW-DF2": 150.0, "r²SCAN+rVV10": 175.0, "optB88-vdW": 150.0, "RPBE": 0.0}, {"member": "O3 and then H2", "note": "With shared crowding, 75 K. The precursor's own deposition leaves 75 K of rev-vdW-DF2's window if its carbon can also become graphite with no barrier. At 300 °C rev-vdW-DF2 favours solid C after Ir(cod)Cp, by 1.38 eV an atom; and IrO2 after O3, by 0.43 eV an atom. The model keeps such atoms on top, for another dose to remove, so a real film may be less pure, or that solid. The precursor's carbon has no sink in the model's main runs, so any that stays shuts the face, and limits the growth by assumption. A lack of deposition by the precursor alone, or a window's upper end, is therefore no sign that it's stable. In the other limit, if its carbon can also become graphite with no barrier, which may be too easy, the precursor alone first goes on depositing at 300 °C in rev-vdW-DF2. Only bare C atoms and chains become graphite, so any other fragments can jam the face, and delay that by over 100 K. IrO2 or IrO3 leaves as fast as its vapour pressure in the model allows at 325 to 650 °C in rev-vdW-DF2; 500 to 650 °C in r²SCAN+rVV10; 350 to 650 °C in optB88-vdW. That rate is an upper bound, and the pressure can be several powers of ten off, so any etching, onset or end of growth there is unsure. Up to 400 °C the film is etched as IrO3 in only some functionals (375 to 400 °C in rev-vdW-DF2; 400 °C in optB88-vdW; 50 to 400 °C in RPBE), so that may be their error. At 50 °C that gas's vapour pressure is about 1e-21 Pa in rev-vdW-DF2, 1e-30 Pa in r²SCAN+rVV10, 1e-22 Pa in optB88-vdW and 1e2 Pa in RPBE.", "rev-vdW-DF2": 150.0, "r²SCAN+rVV10": 175.0, "optB88-vdW": 175.0, "RPBE": 0.0}], "agreement": {"margin": 25.0, "all methods but RPBE": {"on_each_member's_sign": {"agree": 7, "disagree": 0, "too_close_to_tell": 3}, "on_each_pair's_order": {"agree": 25, "disagree": 0, "too_close_to_tell": 20}}, "all methods": {"on_each_member's_sign": {"agree": 0, "disagree": 0, "too_close_to_tell": 10}, "on_each_pair's_order": {"agree": 0, "disagree": 0, "too_close_to_tell": 45}}, "r²SCAN+rVV10 against rev-vdW-DF2": {"on_each_member's_sign": {"agree": 7, "disagree": 0, "too_close_to_tell": 3}, "on_each_pair's_order": {"agree": 25, "disagree": 0, "too_close_to_tell": 20}, "mean_difference": 0.0, "mean_absolute_difference_as_percent_of_the_mean_size": 23.3, "mean_absolute_difference_in_changes_between_members_as_percent_of_their_mean_size": 48.8}, "optB88-vdW against rev-vdW-DF2": {"on_each_member's_sign": {"agree": 8, "disagree": 0, "too_close_to_tell": 2}, "on_each_pair's_order": {"agree": 27, "disagree": 0, "too_close_to_tell": 18}, "mean_difference": 5.0, "mean_absolute_difference_as_percent_of_the_mean_size": 9.3, "mean_absolute_difference_in_changes_between_members_as_percent_of_their_mean_size": 23.6}, "RPBE against rev-vdW-DF2": {"on_each_member's_sign": {"agree": 0, "disagree": 0, "too_close_to_tell": 10}, "on_each_pair's_order": {"agree": 0, "disagree": 0, "too_close_to_tell": 45}, "mean_difference": -108.0, "mean_absolute_difference_as_percent_of_the_mean_size": 100.0, "mean_absolute_difference_in_changes_between_members_as_percent_of_their_mean_size": 100.0}}}]}